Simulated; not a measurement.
{"series": "Adsorption of ethyl compounds, EtX, on hydroxylated monoclinic HfO₂(-111), with 2.3 terminal OH and 2.3 bridging OH per nm², beyond DFT", "what_changes": "the head group X", "about": "These values are gathered from the members' own records, and the series may have further members that aren't given here. A pair of members is compared in the methods that have both. The methods disagree on it if two put it in opposite orders, each by more than any stated margin, and it's otherwise too close to tell if one is within that margin. Signs are counted likewise. A percentage is null where the mean size is within the margin. Agreement between methods doesn't show that they're right.", "quantities": [{"quantity": "adsorption energy, in eV", "methods_and_checks": ["Plane-wave PAW DFT, with one adsorbate in a periodic slab's cell. A learned potential proposed the poses, r²SCAN+rVV10 relaxed the best, and the other functionals took its lowest structure, which they relaxed again on metals and left as it was elsewhere, so another form may be lower in them. Each value is for the lowest structure found in which the adsorbate stays whole, counted from the clean slab and the free adsorbate, and is negative for binding. A member that reacted in every start, or in effect in its lowest structure, is missing. Reactions weren't searched for and no barrier was calculated, so a member with no remark on a lower product may be only metastable too. Members can also differ in their cell, as each one's coverage shows, and unlike surfaces in their slab's thickness and in how fully they're ended. The methods beyond DFT are single points on r²SCAN+rVV10's structures. The RPA takes the whole slab and PBEsol's orbitals, and rSE adds renormalised single excitations. A CCSD(T)-corrected value is RPA+rSE's on the slab, or failing that r²SCAN+rVV10's, plus CCSD(T)'s difference from it on a capped cluster."], "members": [{"member": "EtOH", "note": "0.8 per nm²; O bonded to the surface's Hf at 2.28 Å, hydrogen-bonded; in r²SCAN+rVV10 its class is unchecked against measurements; in RPA+rSE its class is unchecked against measurements", "RPA+rSE": -1.49, "RPA": -1.34, "r²SCAN+rVV10": -1.49, "rev-vdW-DF2": -1.31, "RPBE-D3": -1.2, "HSE06-D3": -1.44, "ωB97M-V": -1.51}, {"member": "EtSH", "note": "0.8 per nm²; S bonded to the surface's Hf at 2.81 Å, hydrogen-bonded; in r²SCAN+rVV10 its class is unchecked against measurements; in RPA+rSE its class is unchecked against measurements", "RPA+rSE": -1.12, "RPA": -0.92, "r²SCAN+rVV10": -1.12, "rev-vdW-DF2": -0.97, "RPBE-D3": -0.96, "HSE06-D3": -1.19, "ωB97M-V": -1.1}], "agreement": {"margin": 0.05, "all methods": {"on_each_member's_sign": {"agree": 2, "disagree": 0}, "on_each_pair's_order": {"agree": 1, "disagree": 0}}, "RPA against RPA+rSE": {"on_each_member's_sign": {"agree": 2, "disagree": 0}, "on_each_pair's_order": {"agree": 1, "disagree": 0}, "mean_difference": 0.175, "mean_absolute_difference_as_percent_of_the_mean_size": 13.4, "mean_absolute_difference_in_changes_between_members_as_percent_of_their_mean_size": 13.5}, "r²SCAN+rVV10 against RPA+rSE": {"on_each_member's_sign": {"agree": 2, "disagree": 0}, "on_each_pair's_order": {"agree": 1, "disagree": 0}, "mean_difference": 0.0, "mean_absolute_difference_as_percent_of_the_mean_size": 0.0, "mean_absolute_difference_in_changes_between_members_as_percent_of_their_mean_size": 0.0}, "rev-vdW-DF2 against RPA+rSE": {"on_each_member's_sign": {"agree": 2, "disagree": 0}, "on_each_pair's_order": {"agree": 1, "disagree": 0}, "mean_difference": 0.165, "mean_absolute_difference_as_percent_of_the_mean_size": 12.6, "mean_absolute_difference_in_changes_between_members_as_percent_of_their_mean_size": 8.1}, "RPBE-D3 against RPA+rSE": {"on_each_member's_sign": {"agree": 2, "disagree": 0}, "on_each_pair's_order": {"agree": 1, "disagree": 0}, "mean_difference": 0.225, "mean_absolute_difference_as_percent_of_the_mean_size": 17.2, "mean_absolute_difference_in_changes_between_members_as_percent_of_their_mean_size": 35.1}, "HSE06-D3 against RPA+rSE": {"on_each_member's_sign": {"agree": 2, "disagree": 0}, "on_each_pair's_order": {"agree": 1, "disagree": 0}, "mean_difference": -0.01, "mean_absolute_difference_as_percent_of_the_mean_size": 4.6, "mean_absolute_difference_in_changes_between_members_as_percent_of_their_mean_size": 32.4}, "ωB97M-V against RPA+rSE": {"on_each_member's_sign": {"agree": 2, "disagree": 0}, "on_each_pair's_order": {"agree": 1, "disagree": 0}, "mean_difference": 0.0, "mean_absolute_difference_as_percent_of_the_mean_size": 1.5, "mean_absolute_difference_in_changes_between_members_as_percent_of_their_mean_size": 10.8}}}]}